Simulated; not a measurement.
{"subject": "Segregation of H to the (20-21)[1-210] symmetric tilt boundary of Ru (hcp)", "series": ["Guests at the (20-21)[1-210] symmetric tilt boundary of Ru (hcp), in which the guest changes", "H at the grain boundaries of Ru (hcp), in which the boundary changes", "H at the (20-21)[1-210] symmetric tilt boundary of hcp metals, in which the host changes"], "method": "Plane-wave PAW r²SCAN, at a cutoff of 510 eV, with no spin–orbit coupling, zero-point energy or entropy. The periodic cell has 132 sites and one guest for every 0.72 nm² of the boundary, 8.1 Å from its images. Its size is fixed, and its second boundary, whose atoms are held, is 12.5 Å away. The learned potential PET-MAD proposed forms at the boundary from 63 starts. r²SCAN relaxed 7 of those forms, mostly the likeliest to be lowest. The perfect crystal, in a cell of 96 sites, was searched likewise. The starts had the guest both on sites and in holes, and an atom that it replaces goes to the perfect crystal. A guest beside a vacancy wasn't tried, and a large one may lie lower there. Relaxations ran to 0.015 eV/Å, looser than the program's default, on 5 k-points with a Gaussian smearing of 0.25 eV. Each energy is a single point on 33 k-points, at a smearing of 0.15 eV, with a search for lower electronic states, extrapolated to no smearing. In those the program solves a few k-points and interpolates to the rest, which isn't its default, and the search's trials take a coarser mesh. The other cells' meshes are about as dense. The other methods are such single points on r²SCAN's lowest structures, scaled to their own volume of Ru: PBEsol (480 eV, lengths × 0.9954) and RPBE (480 eV, lengths × 1.0116). Neighbours are an element's atoms up to 1.25 times as far as its nearest. A segregation energy is a form's energy less that of the guest's lowest form in the perfect crystal, so a negative one means that the boundary binds it. Whether the guest would dissolve or precipitate isn't tested.", "known_errors": "In our tests on 14 cases in metals, twice the area moved the lowest segregation energy by 0.04 eV on average (6% of the mean size, and at most 0.20 eV), and the change in the work of separation by 0.05 eV on average (5% of the mean size, and at most 0.39 eV). Harder searches on other potentials found a form over 0.05 eV lower, in the bulk or at the boundary, in none of 40 random cases, and on the faces in 1 of 40.", "lab_check": "This sort missed its lab check, of segregation energies in metals. Differences between guests' enthalpies in one metal were off by 0.43 eV, or 139% of their measured size. The median of three of our higher-energy boundaries stood for a polycrystal. Ours is the lowest site's energy at 0 K, while a measurement is made hot, and averages over many sites.", "clean_boundary": {"method": "r²SCAN", "crystal": "hcp", "disorientation_deg": 30.73, "energy_J_m2": 1.03, "excess_volume_A": 0.12, "work_of_separation_J_m2": 5.5, "roomiest_hole_radius_A": 2.03, "roomiest_hole_radius_in_the_bulk_A": 1.89, "repeat_in_coincidence_cells": 1, "found_by": "A search of 1,447 trials on interatomic potentials, ranked by the learned PET-MAD, varied the grains' slide, the boundary's number of atoms and its repeat, at the crystal's composition. r²SCAN relaxed the lowest candidates, and this is the lowest of those that ended soundly, or the simplest that ties with it."}, "in_the_perfect_crystal": [{"form": "interstitial", "r²SCAN": {"nearest_site_of_the_clean_cell_A": 1.89, "guest_to_neighbours_A": {"Ru": [1.93, 1.93, 1.93, 1.93, 1.93, 1.93]}, "guest_Voronoi_volume_A3": 7.2, "largest_move_of_the_host_A": 0.04, "guest_Bader_charge_e": -0.23}}, {"form": "interstitial", "r²SCAN": {"nearest_site_of_the_clean_cell_A": 1.63, "guest_to_neighbours_A": {"Ru": [1.73, 1.73, 1.74, 1.74]}, "guest_Voronoi_volume_A3": 8.0, "largest_move_of_the_host_A": 0.1, "guest_Bader_charge_e": -0.28, "above_the_lowest_eV": 0.48}}], "at_the_boundary": [{"form": "interstitial, on the plane", "such_places_per_nm2": 4.18, "r²SCAN": {"nearest_site_of_the_clean_cell_A": 1.87, "guest_to_neighbours_A": {"Ru": [1.9, 1.9, 2.04, 2.04, 2.05, 2.05]}, "guest_Voronoi_volume_A3": 8.7, "largest_move_of_the_host_A": 0.03, "guest_Bader_charge_e": -0.21, "segregation_energy_eV": -0.25}}, {"form": "interstitial, on the plane", "such_places_per_nm2": 4.18, "r²SCAN": {"nearest_site_of_the_clean_cell_A": 1.96, "guest_to_neighbours_A": {"Ru": [2.0, 2.0, 2.03, 2.03, 2.04, 2.04]}, "guest_Voronoi_volume_A3": 8.4, "largest_move_of_the_host_A": 0.03, "guest_Bader_charge_e": -0.18, "segregation_energy_eV": -0.2}}, {"form": "interstitial, 0.6 Å from the plane", "such_places_per_nm2": 8.37, "r²SCAN": {"nearest_site_of_the_clean_cell_A": 1.81, "guest_to_neighbours_A": {"Ru": [1.85, 1.85, 1.9, 2.06, 2.07]}, "guest_Voronoi_volume_A3": 8.3, "largest_move_of_the_host_A": 0.05, "guest_Bader_charge_e": -0.21, "segregation_energy_eV": -0.17}}, {"form": "interstitial, 1.1 Å from the plane", "such_places_per_nm2": 8.37, "r²SCAN": {"nearest_site_of_the_clean_cell_A": 1.83, "guest_to_neighbours_A": {"Ru": [1.89, 1.9, 1.91, 1.94, 2.04, 2.05]}, "guest_Voronoi_volume_A3": 7.5, "largest_move_of_the_host_A": 0.06, "guest_Bader_charge_e": -0.23, "segregation_energy_eV": -0.09}}, {"form": "interstitial, 3.4 Å from the plane", "such_places_per_nm2": 8.37, "r²SCAN": {"nearest_site_of_the_clean_cell_A": 1.88, "guest_to_neighbours_A": {"Ru": [1.92, 1.93, 1.94, 1.94, 1.94, 1.95]}, "guest_Voronoi_volume_A3": 7.3, "largest_move_of_the_host_A": 0.05, "guest_Bader_charge_e": -0.23, "segregation_energy_eV": -0.01}}, {"form": "in place of Ru, 0.8 Å from the plane", "such_places_per_nm2": 8.37, "r²SCAN": {"site_without_the_guest": {"neighbours": "10 Ru at a mean 2.62 Å", "Voronoi_volume_A3": 13.9}, "guest_off_that_site_A": 1.14, "guest_to_neighbours_A": {"Ru": [1.84, 1.85, 1.96]}, "guest_Voronoi_volume_A3": 12.3, "largest_move_of_the_host_A": 0.25, "guest_Bader_charge_e": -0.23, "segregation_energy_eV": 1.34}}], "lowest_form": {"segregation_energy_eV": {"r²SCAN": -0.25, "PBEsol": -0.27, "RPBE": -0.23}, "agreement": "The methods agree on the sign. In r²SCAN, PBEsol and RPBE the boundary binds the guest. They span 0.04 eV, or 15% of the largest."}, "cohesion": {"method": "The cell is parted at the weakest cut that was found for the clean boundary (others may be as weak) by 13 Å of vacuum, with a dipole correction, and relaxed. The change in the work of separation is the guest's energy on the faces less that in its lowest form at the boundary (Rice and Wang's measure), so a positive one strengthens it and a negative one embrittles it. This is ideal brittle parting, with no plasticity, and it matters only as far as the guest gathers there. r²SCAN relaxed 5 of the potential's forms on the faces.", "lab_check": "This sort passed its lab check, of the sign of a guest's effect on cohesion in metals. Most of those measurements are loose, and the size of the change is unchecked.", "doubts": ["Some of these results are doubtful; see the notes after them."], "with_the_guest_in_its_lowest_form_on_or_just_under_either_face": {"form": "added, 1.1 Å beyond the outermost plane of a face", "r²SCAN": {"guest_to_neighbours_A": {"Ru": [1.88, 1.88, 1.97]}, "largest_move_of_the_host_A": 0.03, "guest_Bader_charge_e": -0.3, "change_in_work_function_eV": 0.06, "segregation_energy_eV": -1.01}, "change_in_work_of_separation_eV_per_guest": {"r²SCAN": -0.76, "PBEsol": -0.68, "RPBE": -0.7}, "at_this_coverage": {"r²SCAN": {"J_m2": -0.17, "percent_of_the_clean_work": -3.1}}, "agreement": "The methods agree on the sign. In r²SCAN, PBEsol and RPBE it lowers the work of separation of the boundary. They span 0.08 eV, or 11% of the largest."}, "with_the_guest_left_where_that_cut_finds_it": "the same form", "notes_on_the_results": {"doubts": ["In r²SCAN, on the faces, the cell without the guest is magnetic, which may be an artefact."]}}, "structure": {"about": "The lowest form at the boundary, relaxed in r²SCAN, in Å, from the guest outwards. The boundary is normal to z.", "cell": [[8.112, 0.0, 0.0], [-4.056, 8.84, 0.0], [0.0, 0.0, 25.071]], "atoms": "H 0.00 0.00 0.00; Ru 0.00 -1.34 -1.35; Ru 0.00 -1.34 1.35; Ru -1.37 0.94 -1.20; Ru 1.37 0.94 -1.20; Ru -1.36 0.94 1.20; Ru 1.37 0.94 1.20; Ru 2.71 -1.32 -1.33; Ru 2.71 -1.32 1.34; Ru -2.71 -1.32 1.34; Ru -2.71 -1.32 -1.33; Ru 0.00 0.32 -3.39; Ru 0.00 0.32 3.40; Ru -1.35 -3.19 0.00; Ru 1.36 -3.19 0.00; Ru 1.35 3.38 0.00; Ru -1.36 3.38 0.00; Ru 0.00 2.80 -2.38; Ru 0.00 2.80 2.38; Ru 1.35 -1.96 -3.52; Ru -1.36 -1.96 -3.52; Ru 1.35 -1.96 3.53; Ru -1.35 -1.96 3.53; Ru -4.06 0.92 -1.18; Ru -4.05 0.92 1.18; Ru -2.71 0.32 -3.39; Ru 2.71 0.32 -3.39; Ru -2.71 0.32 3.40; Ru 2.71 0.32 3.40; Ru 0.00 -3.81 -2.21; Ru 0.00 -3.81 2.21; Ru 2.70 2.79 -2.37; Ru -2.71 2.79 -2.37; Ru -2.71 2.79 2.38; Ru 2.71 2.79 2.38; Ru 4.06 -3.19 0.00; Ru 2.71 -3.81 -2.21; Ru 2.70 -3.81 2.21; Ru -4.06 3.39 0.00; Ru 1.35 2.17 -4.66; Ru -1.35 2.17 -4.66; Ru 1.35 2.17 4.67; Ru -1.35 2.17 4.67; Ru 4.05 -1.96 -3.52; Ru 4.06 -1.96 3.53; Ru -1.35 -0.32 -5.62; Ru 1.36 -0.32 -5.62; Ru -1.35 -0.32 5.62; Ru 1.36 -0.32 5.62; Ru 0.00 -2.57 -5.81; Ru 0.00 -2.57 5.81; Ru -1.35 -4.42 -4.49; Ru 1.35 -4.42 -4.49; Ru -1.35 -4.41 4.49; Ru 1.35 -4.41 4.49; Ru -4.06 2.17 -4.66; Ru -4.06 2.17 4.67; Ru 2.70 -2.57 -5.81; Ru -2.71 -2.57 -5.81; Ru 2.70 -2.57 5.81; Ru -2.71 -2.57 5.81; Ru 4.06 -0.32 -5.62; Ru 4.06 -0.32 5.63; Ru 5.41 -3.81 -2.21; Ru 5.41 -3.81 2.21; Ru 0.00 1.55 -6.92; Ru 0.00 1.55 6.92; Ru 4.06 -4.42 -4.49; Ru 4.06 -4.42 4.49; Ru 2.70 1.55 -6.92; Ru -2.71 1.55 -6.92; Ru 2.70 1.55 6.92; Ru -2.71 1.55 6.92; Ru -1.35 3.81 -6.73; Ru 1.35 3.81 -6.73; Ru -1.35 3.81 6.74; Ru 1.35 3.81 6.74; Ru 0.00 -0.94 -7.87; Ru 0.00 -0.94 7.88; Ru -2.70 -0.94 -7.88; Ru 2.71 -0.94 -7.88; Ru -2.70 -0.94 7.88; Ru 2.71 -0.94 7.88; Ru -4.05 3.81 -6.73; Ru -4.05 3.81 6.74; Ru 1.35 -3.19 -8.05; Ru -1.35 -3.19 -8.05; Ru -1.35 -3.19 8.06; Ru 1.35 -3.19 8.06; Ru -1.35 0.91 -9.15; Ru 1.35 0.91 -9.15; Ru -1.35 0.91 9.15; Ru 1.35 0.91 9.15; Ru 0.00 3.19 -9.02; Ru 4.06 -3.19 -8.05; Ru 0.00 3.19 9.02; Ru 4.06 -3.19 8.06; Ru -2.70 3.19 -9.02; Ru -2.70 3.19 9.02; Ru -4.06 0.91 -9.15; Ru -4.06 0.91 9.15; Ru -1.35 -1.56 -10.17; Ru 1.35 -1.56 -10.17; Ru -1.35 -1.56 10.17; Ru 1.35 -1.56 10.17; Ru -5.41 3.19 -9.02; Ru -5.41 3.19 9.02; Ru 0.00 -3.80 -10.33; Ru 0.00 -3.80 10.33; Ru 4.06 -1.56 -10.17; Ru 4.06 -1.56 10.17; Ru 2.70 -3.80 -10.33; Ru 2.70 -3.80 10.33; Ru 0.00 0.31 -11.36; Ru 0.00 0.31 11.36; Ru -1.35 2.55 -11.20; Ru 1.35 2.55 -11.20; Ru -1.35 2.55 11.21; Ru 1.35 2.55 11.21; Ru -2.70 0.31 -11.36; Ru 2.71 0.31 -11.36; Ru -2.70 0.31 11.36; Ru 2.71 0.31 11.36; Ru -4.05 2.55 -11.20; Ru -4.05 2.55 11.21; Ru 5.41 -3.80 -10.33; Ru 5.41 -3.80 10.33; Ru 0.00 -2.15 -12.53; Ru -2.70 -2.15 -12.53; Ru 2.71 -2.15 -12.53; Ru 0.00 4.42 -12.53; Ru -2.70 4.42 -12.53; Ru -5.41 4.42 -12.53"}, "run_times": ["relaxations with the learned potential PET-MAD, which propose the guest's sites, 3 runs (96 to 132 atoms): 67 to 242 s each on 16 vCPUs (AMD EPYC).", "r²SCAN relaxation, 13 runs (96 to 133 atoms): 80 to 719 s each on 8 vCPUs (AMD EPYC, Intel Xeon).", "r²SCAN single point, with a search for lower electronic states, in the DFT code, 3 runs (96 to 97 atoms): 664 to 956 s each on 8 vCPUs (AMD EPYC).", "PBEsol stresses of the perfect crystal, for its lattice, in the DFT code (2 atoms): 13 s on 16 vCPUs (AMD EPYC).", "PBEsol single point, with a search for lower electronic states, in the DFT code, 2 runs (96 to 97 atoms): 562 to 578 s each on 8 vCPUs (AMD EPYC).", "RPBE stresses of the perfect crystal, for its lattice, in the DFT code (2 atoms): 13 s on 16 vCPUs (AMD EPYC).", "RPBE single point, with a search for lower electronic states, in the DFT code, 2 runs (96 to 97 atoms): 537 to 588 s each on 8 vCPUs (AMD EPYC, Intel Xeon).", "r²SCAN single point, with a search for lower electronic states, in the DFT code, 7 runs (132 to 133 atoms): 1,043 to 1,418 s each on 16 vCPUs (AMD EPYC).", "PBEsol single point, with a search for lower electronic states, in the DFT code, 4 runs (132 to 133 atoms): 23 to 44 s each on one H200.", "RPBE single point, with a search for lower electronic states, in the DFT code, 4 runs (132 to 133 atoms): 24 to 45 s each on one H200.", "r²SCAN relaxation, 6 runs (132 to 133 atoms): 16 to 32 s each on one H200.", "r²SCAN relaxation (133 atoms): 779 s on 16 vCPUs (AMD EPYC).", "r²SCAN single point, with a search for lower electronic states, in the DFT code, 3 runs (132 to 133 atoms): 161 to 293 s each on one H200."]}